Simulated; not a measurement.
{"series": "O replaced by 2 X (0.9 per nm²), on bare amorphous InGaZnO₄", "what_changes": "the halogen X", "about": "These values are gathered from the members' own records, and the series may have further members that aren't given here. A pair of members is compared in the methods that have both. The methods disagree on it if two put it in opposite orders, each by more than any stated margin, and it's otherwise too close to tell if one is within that margin. Signs are counted likewise. A percentage is null where the mean size is within the margin. Agreement between methods doesn't show that they're right.", "quantities": [{"quantity": "the mean energy of O(surface) + 2 HX(g) → 2 X(surface) + H₂O(g), in eV", "methods_and_checks": ["r²SCAN+rVV10, on the lowest structures that a search on learned potentials and DFT's relaxations found. A mean or a change counts from the starting surface. RPBE, rev-vdW-DF2 and HSE06 are single points on the r²SCAN+rVV10 structures and lattice, and of those only rev-vdW-DF2 has dispersion. The cell keeps the untreated lattice, so a modified layer can be strained. Energies have no zero-point, thermal or spin–orbit terms, and none is a barrier. These values haven't been checked against measurements."], "members": [{"member": "F", "note": "Back bonds broken in the cell, besides those of the atoms that were exchanged: 0. Added atoms that lie beneath a neighbour: 1.", "r²SCAN+rVV10": -2.19, "RPBE": -1.17, "rev-vdW-DF2": -1.75, "HSE06": -1.67}, {"member": "Cl", "note": "The added atoms lie on the surface, and break none of its back bonds.", "r²SCAN+rVV10": -3.05, "RPBE": -2.26, "rev-vdW-DF2": -2.68, "HSE06": -2.81}, {"member": "Br", "note": "The added atoms lie on the surface, and break none of its back bonds.", "r²SCAN+rVV10": -3.45, "RPBE": -2.58, "rev-vdW-DF2": -3.06, "HSE06": -3.17}], "agreement": {"margin": 0.03, "all methods": {"on_each_member's_sign": {"agree": 3, "disagree": 0}, "on_each_pair's_order": {"agree": 3, "disagree": 0}}, "RPBE against r²SCAN+rVV10": {"on_each_member's_sign": {"agree": 3, "disagree": 0}, "on_each_pair's_order": {"agree": 3, "disagree": 0}, "mean_difference": 0.893, "mean_absolute_difference_as_percent_of_the_mean_size": 30.8, "mean_absolute_difference_in_changes_between_members_as_percent_of_their_mean_size": 18.3}, "rev-vdW-DF2 against r²SCAN+rVV10": {"on_each_member's_sign": {"agree": 3, "disagree": 0}, "on_each_pair's_order": {"agree": 3, "disagree": 0}, "mean_difference": 0.4, "mean_absolute_difference_as_percent_of_the_mean_size": 13.8, "mean_absolute_difference_in_changes_between_members_as_percent_of_their_mean_size": 5.6}, "HSE06 against r²SCAN+rVV10": {"on_each_member's_sign": {"agree": 3, "disagree": 0}, "on_each_pair's_order": {"agree": 3, "disagree": 0}, "mean_difference": 0.347, "mean_absolute_difference_as_percent_of_the_mean_size": 12.0, "mean_absolute_difference_in_changes_between_members_as_percent_of_their_mean_size": 22.2}}}, {"quantity": "the rise of the vacuum level over the slab's inside, in eV", "methods_and_checks": [{"for": ["F"], "about": "r²SCAN+rVV10, on the lowest structures that a search on learned potentials and DFT's relaxations found. A mean or a change counts from the starting surface. RPBE, rev-vdW-DF2 and HSE06 are single points on the r²SCAN+rVV10 structures and lattice, and of those only rev-vdW-DF2 has dispersion. The cell keeps the untreated lattice, so a modified layer can be strained. Energies have no zero-point, thermal or spin–orbit terms, and none is a barrier. These values haven't been checked against measurements. A rebuilt layer's shift of levels depends on the structure that its search ended in, which all the methods share. In 76 such layers a second search moved it by a mean 22% (0.24 eV) in r²SCAN+rVV10, and by up to 2 eV, with a change of sign. It moved 78 plain overlayers' shifts by a mean 4%, and seven of those by 0.05 to 0.5 eV."}, {"for": ["Cl", "Br"], "about": "r²SCAN+rVV10, on the lowest structures that a search on learned potentials and DFT's relaxations found. A mean or a change counts from the starting surface. RPBE, rev-vdW-DF2 and HSE06 are single points on the r²SCAN+rVV10 structures and lattice, and of those only rev-vdW-DF2 has dispersion. The cell keeps the untreated lattice, so a modified layer can be strained. Energies have no zero-point, thermal or spin–orbit terms, and none is a barrier. These values haven't been checked against measurements."}], "members": [{"member": "F", "r²SCAN+rVV10": -0.39, "RPBE": -0.36, "rev-vdW-DF2": -0.34, "HSE06": -0.43}, {"member": "Cl", "r²SCAN+rVV10": 0.21, "RPBE": 0.22, "rev-vdW-DF2": 0.18, "HSE06": 0.23}, {"member": "Br", "r²SCAN+rVV10": 0.11, "RPBE": 0.12, "rev-vdW-DF2": 0.07, "HSE06": 0.13}], "agreement": {"margin": 0.03, "all methods": {"on_each_member's_sign": {"agree": 3, "disagree": 0}, "on_each_pair's_order": {"agree": 3, "disagree": 0}}, "RPBE against r²SCAN+rVV10": {"on_each_member's_sign": {"agree": 3, "disagree": 0}, "on_each_pair's_order": {"agree": 3, "disagree": 0}, "mean_difference": 0.0167, "mean_absolute_difference_as_percent_of_the_mean_size": 7.0, "mean_absolute_difference_in_changes_between_members_as_percent_of_their_mean_size": 3.3}, "rev-vdW-DF2 against r²SCAN+rVV10": {"on_each_member's_sign": {"agree": 3, "disagree": 0}, "on_each_pair's_order": {"agree": 3, "disagree": 0}, "mean_difference": -0.00667, "mean_absolute_difference_as_percent_of_the_mean_size": 16.9, "mean_absolute_difference_in_changes_between_members_as_percent_of_their_mean_size": 15.0}, "HSE06 against r²SCAN+rVV10": {"on_each_member's_sign": {"agree": 3, "disagree": 0}, "on_each_pair's_order": {"agree": 3, "disagree": 0}, "mean_difference": 0.0, "mean_absolute_difference_as_percent_of_the_mean_size": 11.3, "mean_absolute_difference_in_changes_between_members_as_percent_of_their_mean_size": 10.0}}}, {"quantity": "the energy to take off ZnX₂(g), in eV", "methods_and_checks": ["r²SCAN+rVV10. Each value is one local removal from the lowest structure that a search found, with ligands from within 5 Å. What stays behind was only relaxed, so a value is an upper bound, and can jump by several eV between members with the atom that was within reach and how well its hole heals. All the methods share those structures, so their agreement doesn't make such a jump a trend in etching. None has been checked against a measurement. RPBE, rev-vdW-DF2 and HSE06 are single points on the r²SCAN+rVV10 structures and lattice, and of those only rev-vdW-DF2 has dispersion. The cell keeps the untreated lattice, so a modified layer can be strained. Energies have no zero-point, thermal or spin–orbit terms, and none is a barrier."], "members": [{"member": "F", "note": "Bonds cut: 3 Zn–O, 2 In–F, 1 Zn–F and 2 Ga–F. It had none of its 2 ligands, and took 2 from other atoms. With the rest in its lowest known form it would be 4.89 eV in r²SCAN+rVV10.", "r²SCAN+rVV10": 5.08, "RPBE": 2.94, "rev-vdW-DF2": 4.16, "HSE06": 4.22}, {"member": "Cl", "note": "Bonds cut: 2 Zn–O and 3 Zn–Cl. It had 2 of its 2 ligands already.", "r²SCAN+rVV10": 4.43, "RPBE": 2.78, "rev-vdW-DF2": 3.74, "HSE06": 3.81}, {"member": "Br", "note": "Bonds cut: 2 Zn–O and 3 Zn–Br. It had 2 of its 2 ligands already.", "r²SCAN+rVV10": 4.48, "RPBE": 2.76, "rev-vdW-DF2": 3.8, "HSE06": 3.79}], "agreement": {"margin": 0.03, "all methods": {"on_each_member's_sign": {"agree": 3, "disagree": 0}, "on_each_pair's_order": {"agree": 2, "disagree": 0, "too_close_to_tell": 1}}, "RPBE against r²SCAN+rVV10": {"on_each_member's_sign": {"agree": 3, "disagree": 0}, "on_each_pair's_order": {"agree": 2, "disagree": 0, "too_close_to_tell": 1}, "mean_difference": -1.84, "mean_absolute_difference_as_percent_of_the_mean_size": 39.4, "mean_absolute_difference_in_changes_between_members_as_percent_of_their_mean_size": 75.4}, "rev-vdW-DF2 against r²SCAN+rVV10": {"on_each_member's_sign": {"agree": 3, "disagree": 0}, "on_each_pair's_order": {"agree": 3, "disagree": 0}, "mean_difference": -0.763, "mean_absolute_difference_as_percent_of_the_mean_size": 16.4, "mean_absolute_difference_in_changes_between_members_as_percent_of_their_mean_size": 36.9}, "HSE06 against r²SCAN+rVV10": {"on_each_member's_sign": {"agree": 3, "disagree": 0}, "on_each_pair's_order": {"agree": 2, "disagree": 0, "too_close_to_tell": 1}, "mean_difference": -0.723, "mean_absolute_difference_as_percent_of_the_mean_size": 15.5, "mean_absolute_difference_in_changes_between_members_as_percent_of_their_mean_size": 36.9}}}]}